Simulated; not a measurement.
{"material": "amorphous Si₉₂Ti₈ oxynitride with 26% N", "family": "silicate, aluminate and oxynitride glasses", "design": {"Al": 0, "Mg": 0, "Sr": 0, "La": 0, "Y": 0, "Sc": 0, "Ta": 0, "Ti": 8, "nitrogen": 26}, "nominal_atomic_percent": {"Si": 33.21, "Ti": 2.89, "O": 47.28, "N": 16.61}, "method": "One small cell of this glass, which a learned potential quenched from the melt. r²SCAN in the DFT code relaxed the atoms without spin, in a cell whose volume the potential had set, and HSE06 was run on the result. A gap lies between a cell's highest filled and lowest empty levels at Γ, so tail and defect states count. The formation energy is from the elements' crystals and O₂ and N₂ molecules, with no correction. The quench is many orders of magnitude faster than any real melt's, and the glass has no hydrogen or pores, so a deposited film may be denser or lighter. This composition may crystallise, unmix or lose nitrogen when it is really melted.", "check_against_measurements": "None of these values has been checked against measurements.", "atoms_in_the_cell": {"N": 14, "O": 39, "Si": 27, "Ti": 3}, "shows_crystalline_order": false, "formation_energy_ev_per_atom": -2.363, "r2scan_gap_ev": 1.922, "hse06_gap_ev": 3.057, "relaxation": {"converged": true, "steps": 6, "energy_change_ev": -0.135, "largest_force_left_ev_per_angstrom": 0.044}, "structure_from_the_learned_potential": {"cubic_cell_side_angstrom": 10.352, "positions_angstrom": {"N": [[7.402, 0.428, 6.574], [7.234, 6.076, 8.819], [8.627, 4.538, 2.784], [1.466, 6.094, 1.032], [5.403, 0.636, 4.617], [7.638, 2.592, 4.729], [1.441, 8.403, 1.692], [6.856, 3.297, 7.778], [3.185, 10.091, 2.984], [9.242, 1.832, 2.408], [2.427, 8.377, 8.222], [7.14, 0.613, 9.411], [9.687, 2.393, 7.567], [6.427, 2.587, 2.603]], "O": [[7.851, 8.486, 7.861], [5.67, 6.296, 3.669], [5.785, 10.136, 1.473], [4.09, 1.775, 1.536], [9.723, 7.55, 10.197], [3.569, 9.633, 0.296], [4.923, 3.319, 4.913], [1.235, 0.747, 1.417], [2.906, 1.777, 4.858], [7.097, 8.405, 10.299], [4.86, 7.607, 9.371], [10.317, 4.558, 9.319], [2.43, 4.368, 4.733], [3.206, 3.435, 6.992], [5.705, 2.929, 10.278], [0.143, 1.86, 9.82], [4.021, 7.041, 1.731], [9.538, 7.031, 2.396], [0.057, 6.963, 7.67], [9.546, 10.169, 8.33], [8.448, 9.911, 1.443], [8.144, 6.662, 4.534], [4.15, 10.07, 8.172], [0.924, 3.39, 1.345], [8.259, 3.056, 9.983], [6.325, 8.395, 5.259], [7.929, 10.131, 4.009], [6.357, 5.786, 6.237], [4.849, 5.027, 8.254], [2.97, 3.65, 9.659], [1.616, 0.637, 7.677], [4.593, 4.433, 1.911], [0.155, 5.689, 4.488], [2.288, 5.638, 8.428], [0.126, 9.996, 3.39], [2.085, 6.635, 6.092], [3.062, 9.75, 5.736], [6.243, 6.204, 0.971], [2.426, 6.702, 3.599]], "Si": [[6.601, 6.784, 4.943], [6.385, 5.037, 7.717], [3.669, 0.351, 4.54], [0.22, 1.969, 1.315], [4.175, 0.141, 1.558], [6.754, 9.982, 5.146], [1.725, 5.831, 4.738], [3.36, 3.239, 5.38], [6.296, 7.033, 9.932], [7.098, 9.923, 0.517], [1.684, 6.951, 7.625], [6.889, 2.412, 9.331], [0.186, 1.054, 8.241], [2.454, 7.072, 2.042], [9.176, 5.882, 3.517], [2.752, 9.844, 7.322], [0.201, 7.305, 1.19], [8.997, 0.17, 2.868], [3.385, 4.4, 8.282], [9.578, 3.176, 9.094], [8.1, 3.045, 3.04], [5.17, 5.953, 2.152], [7.899, 10.09, 8.048], [3.808, 8.833, 9.241], [5.211, 2.969, 1.477], [5.99, 2.264, 4.242], [1.5, 9.882, 2.469]], "Ti": [[8.861, 7.179, 8.632], [1.507, 4.536, 0.047], [7.962, 2.281, 6.538]]}}, "structure_relaxed_by_dft": {"cubic_cell_side_angstrom": 10.352, "positions_angstrom": {"N": [[7.437, 0.432, 6.558], [7.227, 6.091, 8.814], [8.574, 4.559, 2.772], [1.467, 6.077, 1.037], [5.399, 0.644, 4.634], [7.644, 2.623, 4.739], [1.458, 8.386, 1.689], [6.862, 3.302, 7.765], [3.177, 10.102, 2.994], [9.261, 1.817, 2.406], [2.413, 8.371, 8.207], [7.157, 0.619, 9.396], [9.666, 2.393, 7.582], [6.44, 2.563, 2.605]], "O": [[7.863, 8.509, 7.834], [5.697, 6.278, 3.67], [5.777, 10.15, 1.449], [4.086, 1.778, 1.558], [9.721, 7.583, 10.2], [3.555, 9.649, 0.294], [4.921, 3.333, 4.891], [1.238, 0.731, 1.403], [2.904, 1.778, 4.878], [7.095, 8.407, 10.276], [4.837, 7.618, 9.403], [10.316, 4.552, 9.342], [2.435, 4.369, 4.721], [3.213, 3.444, 6.992], [5.712, 2.903, 10.282], [0.122, 1.881, 9.839], [4.035, 7.012, 1.732], [9.553, 7.039, 2.413], [0.02, 6.917, 7.677], [9.581, 10.158, 8.343], [8.43, 9.907, 1.432], [8.168, 6.681, 4.542], [4.137, 10.069, 8.178], [0.952, 3.391, 1.37], [8.234, 3.088, 9.994], [6.325, 8.393, 5.257], [7.913, 10.14, 3.982], [6.387, 5.773, 6.227], [4.846, 5.047, 8.243], [2.976, 3.669, 9.665], [1.634, 0.663, 7.693], [4.63, 4.422, 1.917], [0.139, 5.627, 4.473], [2.277, 5.641, 8.44], [0.114, 9.949, 3.367], [2.038, 6.631, 6.091], [3.055, 9.749, 5.745], [6.258, 6.204, 0.97], [2.41, 6.698, 3.61]], "Si": [[6.627, 6.781, 4.937], [6.384, 5.044, 7.71], [3.668, 0.36, 4.555], [0.235, 1.976, 1.316], [4.169, 0.145, 1.558], [6.759, 9.978, 5.132], [1.698, 5.812, 4.736], [3.366, 3.249, 5.378], [6.285, 7.032, 9.936], [7.09, 9.921, 0.503], [1.653, 6.93, 7.626], [6.896, 2.415, 9.321], [0.19, 1.075, 8.259], [2.466, 7.048, 2.049], [9.168, 5.877, 3.513], [2.745, 9.846, 7.327], [0.202, 7.29, 1.194], [8.996, 0.15, 2.85], [3.38, 4.408, 8.284], [9.558, 3.179, 9.098], [8.11, 3.045, 3.026], [5.199, 5.944, 2.159], [7.938, 10.104, 8.042], [3.79, 8.837, 9.242], [5.223, 2.954, 1.482], [5.996, 2.275, 4.248], [1.495, 9.869, 2.463]], "Ti": [[8.861, 7.212, 8.65], [1.491, 4.535, 0.052], [7.962, 2.292, 6.509]]}}, "run_times": ["a learned potential's quench at 7 K/ps in LAMMPS, 4 melts to a run, 4 runs (396 to 399 atoms): 3,130 to 5,425 s each on 4 vCPUs (AMD EPYC, Intel Xeon).", "a learned potential's quench of 6 small cells in LAMMPS (83 atoms): 300 s on 4 vCPUs (AMD EPYC).", "r²SCAN relaxation, 6 runs (78 to 83 atoms): 28 to 103 s each on 16 vCPUs (AMD EPYC, Intel Xeon).", "r²SCAN single point, 6 runs (78 to 83 atoms): 6 to 8 s each on 16 vCPUs (AMD EPYC).", "HSE06 single point, 6 runs (78 to 83 atoms): 13 to 22 s each on 16 vCPUs (AMD EPYC, Intel Xeon)."]}